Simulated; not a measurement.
{"material": "amorphous Si₉₄Y₆ oxynitride with 35% N", "family": "silicate, aluminate and oxynitride glasses", "design": {"Al": 0, "Mg": 0, "Sr": 0, "La": 0, "Y": 6, "Sc": 0, "Ta": 0, "Ti": 0, "nitrogen": 35}, "nominal_atomic_percent": {"Si": 35.12, "Y": 2.24, "O": 40.72, "N": 21.92}, "method": "One small cell of this glass, which a learned potential quenched from the melt. r²SCAN in the DFT code relaxed the atoms without spin, in a cell whose volume the potential had set, and HSE06 was run on the result. A gap lies between a cell's highest filled and lowest empty levels at Γ, so tail and defect states count. The formation energy is from the elements' crystals and O₂ and N₂ molecules, with no correction. The quench is many orders of magnitude faster than any real melt's, and the glass has no hydrogen or pores, so a deposited film may be denser or lighter. This composition may crystallise, unmix or lose nitrogen when it is really melted.", "check_against_measurements": "None of these values has been checked against measurements.", "atoms_in_the_cell": {"N": 18, "O": 34, "Si": 29, "Y": 2}, "shows_crystalline_order": false, "formation_energy_ev_per_atom": -2.174, "r2scan_gap_ev": 3.091, "hse06_gap_ev": 4.005, "relaxation": {"converged": true, "steps": 19, "energy_change_ev": -0.239, "largest_force_left_ev_per_angstrom": 0.035}, "structure_from_the_learned_potential": {"cubic_cell_side_angstrom": 10.234, "positions_angstrom": {"N": [[6.928, 7.292, 8.908], [6.973, 6.583, 4.716], [0.839, 4.089, 1.109], [5.459, 9.812, 8.455], [1.524, 1.196, 5.272], [10.122, 2.757, 3.51], [0.694, 4.165, 5.853], [3.659, 1.442, 10.029], [8.505, 0.561, 8.903], [8.923, 6.368, 6.844], [2.327, 3.394, 3.577], [7.77, 8.72, 6.957], [5.995, 4.064, 6.392], [4.801, 4.638, 4.301], [9.631, 8.17, 9.323], [8.135, 8.441, 3.746], [0.151, 8.351, 5.546], [3.88, 9.836, 4.845]], "O": [[6.597, 2.682, 8.681], [8.506, 4.256, 2.018], [8.777, 9.827, 1.234], [3.35, 4.901, 1.704], [7.138, 1.388, 6.612], [4.121, 2.235, 5.361], [5.464, 0.478, 2.759], [3.345, 0.844, 7.353], [9.276, 5.754, 0.045], [4.677, 7.105, 10.215], [8.871, 2.989, 10.054], [3.268, 4.204, 6.847], [5.199, 8.238, 3.307], [0.836, 0.04, 0.077], [2.932, 4.807, 9.412], [3.158, 9.727, 1.992], [10.04, 7.737, 1.844], [0.009, 10.0, 3.477], [2.952, 9.419, 9.575], [1.521, 6.613, 0.282], [8.507, 3.572, 7.159], [1.793, 6.365, 7.12], [6.82, 7.061, 1.665], [1.803, 1.585, 1.665], [6.223, 4.967, 0.093], [4.93, 2.981, 2.177], [0.48, 4.59, 8.208], [6.642, 1.735, 0.673], [9.396, 0.478, 6.114], [7.846, 4.136, 4.522], [2.567, 8.647, 6.877], [7.42, 2.107, 3.1], [2.849, 7.306, 4.955], [5.019, 7.786, 6.717]], "Si": [[6.123, 1.808, 2.214], [6.114, 8.453, 7.853], [9.59, 4.726, 6.945], [8.47, 7.464, 8.168], [0.285, 10.115, 5.094], [6.192, 6.576, 0.157], [10.146, 7.1, 0.351], [7.034, 2.941, 7.109], [1.2, 2.891, 2.321], [9.407, 4.256, 0.677], [1.746, 4.702, 7.135], [3.995, 0.306, 8.793], [8.415, 7.589, 5.412], [9.283, 9.017, 2.591], [4.32, 9.632, 3.135], [2.139, 5.062, 0.567], [2.464, 0.419, 0.649], [9.561, 9.831, 9.987], [1.096, 2.873, 4.758], [3.186, 0.946, 5.74], [8.52, 3.292, 3.317], [4.429, 3.764, 5.775], [6.472, 4.961, 4.917], [7.707, 1.923, 9.675], [8.189, 0.243, 7.168], [6.702, 7.555, 3.249], [3.843, 3.995, 3.021], [3.826, 8.399, 5.753], [1.576, 7.581, 6.007]], "Y": [[3.105, 7.393, 8.923], [4.729, 3.459, 10.023]]}}, "structure_relaxed_by_dft": {"cubic_cell_side_angstrom": 10.234, "positions_angstrom": {"N": [[6.961, 7.281, 8.907], [6.886, 6.549, 4.671], [0.758, 4.059, 1.104], [5.202, 9.539, 8.572], [1.578, 1.237, 5.26], [10.136, 2.82, 3.582], [0.77, 4.137, 6.041], [3.618, 1.478, 10.032], [8.475, 0.56, 8.912], [8.902, 6.419, 6.759], [2.312, 3.496, 3.57], [7.775, 8.745, 6.962], [5.965, 4.031, 6.33], [4.783, 4.617, 4.229], [9.642, 8.184, 9.351], [8.134, 8.371, 3.752], [0.433, 8.469, 5.62], [3.916, 9.833, 4.82]], "O": [[6.577, 2.659, 8.626], [8.453, 4.19, 2.033], [8.713, 9.792, 1.273], [3.339, 4.677, 1.437], [7.155, 1.367, 6.596], [4.117, 2.239, 5.289], [5.467, 0.467, 2.701], [3.407, 0.913, 7.338], [9.199, 5.807, 0.168], [4.673, 6.891, 10.213], [8.829, 3.036, 9.996], [3.273, 4.23, 6.813], [5.196, 8.237, 3.255], [0.736, 0.191, 0.17], [2.674, 4.671, 9.165], [3.148, 9.739, 1.969], [10.102, 7.789, 1.861], [10.197, 10.035, 3.535], [2.768, 9.514, 9.608], [1.508, 6.552, 0.251], [8.484, 3.621, 7.12], [1.856, 6.42, 7.24], [6.822, 7.007, 1.642], [1.842, 1.64, 1.755], [6.334, 4.902, 0.059], [4.961, 2.981, 2.151], [0.325, 4.773, 8.293], [6.642, 1.765, 0.651], [9.464, 0.512, 6.145], [7.819, 4.129, 4.51], [2.84, 8.631, 6.936], [7.434, 2.052, 3.118], [2.998, 7.245, 5.019], [5.246, 7.767, 6.565]], "Si": [[6.139, 1.799, 2.202], [6.12, 8.419, 7.855], [9.61, 4.759, 6.935], [8.502, 7.504, 8.146], [0.378, 10.119, 5.138], [6.231, 6.501, 0.129], [10.151, 7.11, 0.389], [7.031, 2.939, 7.058], [1.174, 2.931, 2.368], [9.325, 4.27, 0.688], [1.809, 4.747, 7.445], [3.888, 0.308, 8.809], [8.215, 7.524, 5.405], [9.292, 9.032, 2.637], [4.314, 9.637, 3.099], [2.022, 4.967, 0.43], [2.421, 0.485, 0.683], [9.521, 9.851, 10.034], [1.132, 2.934, 4.834], [3.222, 0.941, 5.723], [8.512, 3.254, 3.345], [4.377, 3.767, 5.728], [6.42, 4.919, 4.867], [7.686, 1.949, 9.644], [8.243, 0.26, 7.153], [6.686, 7.528, 3.192], [3.828, 3.972, 2.943], [3.985, 8.374, 5.718], [1.764, 7.624, 6.092]], "Y": [[3.175, 7.562, 8.981], [4.735, 3.462, 10.02]]}}, "run_times": ["a learned potential's quench at 7 K/ps in LAMMPS, 4 melts to a run, 4 runs (396 to 399 atoms): 4,353 to 4,503 s each on 4 vCPUs (AMD EPYC).", "a learned potential's quench of 6 small cells in LAMMPS (83 atoms): 278 s on 4 vCPUs (AMD EPYC).", "r²SCAN relaxation, 6 runs (78 to 83 atoms): 14 to 108 s each on 16 vCPUs (AMD EPYC, Intel Xeon).", "r²SCAN single point, 6 runs (78 to 83 atoms): 6 to 10 s each on 16 vCPUs (AMD EPYC, Intel Xeon).", "HSE06 single point, 6 runs (78 to 83 atoms): 11 to 33 s each on 16 vCPUs (AMD EPYC, Intel Xeon)."]}